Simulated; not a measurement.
{"material": "P6/mmm NbB₂(10-11) on I-42d CuPN₂(100)", "family": "metals on semiconductors and insulators", "design": {"substrate": "CuPN2", "film": "NbB2", "fit": 1}, "method": "One abrupt interface between two stoichiometric slabs in vacuum, at 0 K, with the film strained to the substrate. Indices are on the axes of each space group's standard setting. Each crystal was relaxed beforehand in r²SCAN+rVV10 in VASP. The learned potential PET-MAD ranked its faces and endings, and with D3 chose the arrangement, and but for magnetic metals and some other magnets set the film's thinning and inner displacements and each slab's far face, which DFT holds as they are. r²SCAN+rVV10 in our DFT code (PAW, 480 eV, dipole correction) relaxed up to 6 Å on each side of the interface, and the same atoms of each slab alone, for up to three pairs of endings. The values are those of the pair with the highest work of separation less the cost of its two cuts, which is the potential's less what the bare slabs gain in DFT. Band edges are those of the unstrained bulk crystals in HSE06, plus any spin–orbit shift from r²SCAN in VASP, lined up by the atoms' potentials in each slab's middle, and followed to the interface along any field there.", "check_against_measurements": {"summary": "The barriers were compared with published measurements on 249 pairs, whatever face was measured and with a pair's two barriers related by its measured gap, and were 0.45 eV off for electrons and 0.53 for holes (root mean square), with the largest misses on wide gaps. Their differences between two substrates under one metal beat predicting none, though for electrons only narrowly without the gaps of over 5 eV, but those between two metals on one substrate didn't: they were 0.44 eV off against 0.38, though 70% of those measured at 0.2 eV or more had the right sign. The works were compared with those of 62 pairs, mostly from liquid drops on ceramics or glass and then raised by 28% (the median by which the solid metals' calculated surface energies exceed their liquids' measured surface tensions), and were 0.76 J/m² too high on average, most of all on nitrides, SiC and diamond, and their differences were worse than predicting none (1.04 against 0.54 J/m²). The dipole is unchecked. Where two metals' barriers were calculated to differ by 0.65 eV or more, the measured difference was typically a third of that, so a ranking of metals is the calculation's, and may not hold in real contacts. The 25 electron barriers that were calculated at 0.6 eV or less, with 1.5 eV or more for holes, were 0.5 eV too low on average. About a fifth of the library was added after this comparison: most of its magnets, ordered alloys and semimetals, every crystal of over 24 atoms, and those with Pr, Nd or a noble gas. Eleven electron barriers with those metals, seven of them Cr's, were then 0.77 eV off, or 0.43 without Cr on BN, which was 2.2 eV too low. Three more were stopped unfinished.", "properties": {"electron barrier": {"bar": "missed, with an error in a change of substrate of 0.63 eV, against a bar of 0.40 and 1.31 for predicting no change", "least_change_taken_as_resolved": "0.65 eV"}, "hole barrier": {"bar": "missed, with an error in a change of substrate of 0.80 eV, against a bar of 0.40 and 1.71 for predicting no change", "least_change_taken_as_resolved": "0.8 eV"}}, "failed": {"a barrier's change between two metals on one substrate": "an error of 0.44 eV, against a bar of 0.40 and 0.38 for predicting no change", "work of separation": "an error in a change of 1.04 J/m², against a bar of 0.45 and 0.54 for predicting no change"}}, "warnings": ["Nothing tests how far the two crystals would react in time, or whether this interface could be grown. Other faces, endings or oxygen contents can give very different values."], "caution": "Some of these results are doubtful; see the notes after them.", "substrate": {"formula": "CuPN2", "space_group": "I-42d", "lattice_lengths_A": [4.45, 4.45, 7.667], "face": "(100)", "cells_in_the_ending": 1, "outer_planes_before_relaxing": "CuP, N at 0.7 Å, N₂ at 1.1 Å, N at 1.5 Å (the cut goes through a plane of Cu₂P₂, and leaves it partly filled, with CuP)", "on_the_relaxed_bare_face": "each element's outermost atom lies at a depth of 0.0 Å for N, 0.6 Å for Cu and 0.8 Å for P", "hse06_gap_eV": 3.29, "r2scan_rvv10_gap_without_spin_orbit_coupling_eV": 2.12, "spin_orbit_coupling_included": true, "bare_ionisation_energy_eV": 6.13, "bare_electron_affinity_eV": 2.84}, "film": {"formula": "NbB2", "space_group": "P6/mmm", "lattice_lengths_A": [3.098, 3.098, 3.32], "face": "(10-11)", "cells_in_the_ending": 1, "outer_planes_before_relaxing": "B, Nb at 0.3 Å, B at 0.7 Å, B at 2.1 Å", "on_the_relaxed_bare_face": "each element's outermost atom lies at a depth of 0.0 Å for B and 0.4 Å for Nb", "note": "The lattice lengths are the unstrained crystal's, and the bare levels the strained film's.", "bare_work_function_eV": 4.44}, "fit": "5 cells of NbB₂(10-11) on 2 of CuPN₂(100), with [4-51-3] along [011], in 68.2 Å² and 218 atoms; the film is strained by +3.9% and −0.6% in the plane and −0.1% along its normal", "values": {"electron_barrier_eV": 2.2, "hole_barrier_eV": 1.09, "work_of_separation_J_per_m2": 2.33, "shortest_distance_across_A": 1.53, "interface_dipole_eV": -0.6}, "standard_errors": {"electron_barrier_eV": 0.2, "hole_barrier_eV": 0.2, "interface_dipole_eV": 0.2}, "definitions": {"electron_barrier_eV": "The substrate's conduction edge less the Fermi level.", "hole_barrier_eV": "The Fermi level less the substrate's valence edge.", "work_of_separation_J_per_m2": "The energy to part the interface into two relaxed slabs, with the film still strained.", "shortest_distance_across_A": "The shortest distance between an atom of the substrate and one of the film.", "interface_dipole_eV": "How far joining raises the film's levels against the substrate's, from where a common vacuum level puts them.", "standard_errors": "Rough allowances for tied endings, a field in a slab, charge in r²SCAN's bands or a semimetal's gap on the k-mesh. They aren't statistical, and leave out the method's own error."}, "search": ["the learned potential PET-MAD, with D3's dispersion, relaxed 32 placings, and has a work of separation of 2.64 J/m² for this one", "CuPN₂ ends, before relaxing and in one cell of its face, in CuP, N at 0.7 Å, N₂ at 1.1 Å, N at 1.5 Å (the cut goes through a plane of Cu₂P₂, and leaves it partly filled, with CuP)", "NbB₂ ends, before relaxing and in one cell of its face, in B, Nb at 0.3 Å, B at 0.7 Å, B at 2.1 Å"], "other_endings": [], "bonding": "shortest distance across 1.53 Å (B–N, the film's atom first); contacts within 1.17 times their covalent radii and 0.7 Å of both atoms' shortest: B–N 1.5 per nm² at 1.53 Å, B–P 1.5 per nm² at 1.91 Å, B–Cu 5.9 per nm² at 1.99–2.49 Å, Nb–N 2.9 per nm² at 2.16–2.39 Å, Nb–Cu 4.4 per nm² at 2.63–2.69 Å, Nb–P 1.5 per nm² at 2.73 Å", "structure": {"cell_A": [[4.45, 7.667, 0.0], [-4.45, 7.667, 0.0], [0.0, 0.0, 44.8]], "symbols": "Cu P N N N N Cu Cu P P N N N N Cu Cu P P N N N N Cu Cu P P N N N N Cu Cu P P N N N N Cu Cu P P N N N N Cu Cu P P N N N N Cu Cu P P N N N N Cu P Cu P N N N N Cu Cu P P N N N N Cu Cu P P N N N N Cu Cu P P N N N N Cu Cu P P N N N N Cu Cu P P N N N N Cu Cu P P N N N N Cu Cu P P N N N N Cu P B Nb B B Nb B B Nb B B Nb B B Nb B B Nb B B Nb B B Nb B B Nb B B Nb B B Nb B B Nb B B Nb B B Nb B B Nb B B Nb B B Nb B B Nb B B Nb B B Nb B B Nb B B Nb B B Nb B B Nb B B Nb B B Nb B B Nb B B Nb B B Nb B B Nb B", "substrate_atoms": 128, "positions_from_the_learned_potential_A": [[-0.63, 8.52, 7.82], [0.56, 11.43, 7.19], [-0.6, 10.48, 7.81], [0.88, 5.03, 8.22], [-2.89, 8.45, 8.21], [3.41, 6.77, 8.72], [-1.95, 11.6, 8.54], [0.78, 9.93, 9.17], [-2.24, 7.64, 9.43], [0.06, 13.46, 9.4], [1.16, 6.66, 10.28], [-1.46, 8.62, 10.56], [-0.73, 12.42, 10.44], [1.14, 2.89, 10.93], [0.01, 7.71, 11.6], [2.28, 5.67, 11.62], [-0.0, 11.5, 11.59], [-2.19, 9.59, 11.61], [-1.1, 10.56, 12.39], [0.74, 4.79, 12.73], [-2.96, 8.63, 12.73], [3.34, 6.71, 13.1], [2.22, 3.83, 13.84], [0.0, 9.58, 13.84], [-2.22, 7.67, 13.84], [0.0, 13.42, 13.84], [1.11, 6.71, 14.57], [-1.49, 8.63, 14.95], [-0.74, 12.46, 14.95], [1.11, 2.88, 15.33], [0.0, 7.67, 16.06], [2.22, 5.75, 16.06], [0.0, 11.5, 16.06], [-2.22, 9.58, 16.06], [-1.11, 10.54, 16.8], [0.74, 4.79, 17.18], [-2.96, 8.63, 17.18], [3.34, 6.71, 17.55], [2.22, 3.83, 18.29], [0.0, 9.58, 18.29], [-2.22, 7.67, 18.29], [0.0, 13.42, 18.29], [1.11, 6.71, 19.02], [-1.49, 8.63, 19.4], [-0.74, 12.46, 19.4], [1.09, 2.85, 19.73], [0.01, 7.73, 20.52], [2.23, 5.73, 20.52], [-0.02, 11.46, 20.52], [-2.24, 9.58, 20.53], [-1.16, 10.55, 21.23], [0.8, 4.73, 21.61], [-2.98, 8.61, 21.59], [3.38, 6.81, 21.83], [-2.24, 11.36, 22.81], [-0.27, 11.36, 24.9], [-2.23, 7.62, 22.66], [-0.05, 13.47, 22.67], [1.16, 6.67, 23.38], [-1.5, 8.39, 23.84], [-0.94, 12.64, 23.66], [-3.17, 9.84, 25.57], [2.12, 5.56, 24.87], [-1.84, 9.83, 24.4], [3.82, 8.52, 7.82], [0.56, 3.77, 7.19], [-0.6, 2.81, 7.81], [0.88, 12.7, 8.22], [1.56, 8.45, 8.21], [-1.04, 6.77, 8.72], [-1.95, 3.93, 8.54], [0.78, 2.26, 9.17], [2.21, 7.64, 9.43], [0.06, 5.79, 9.4], [-3.29, 6.66, 10.28], [2.99, 8.62, 10.56], [-0.73, 4.75, 10.44], [1.14, 10.56, 10.93], [0.01, 0.05, 11.6], [-2.17, 5.67, 11.62], [-0.0, 3.83, 11.59], [2.26, 9.59, 11.61], [-1.1, 2.89, 12.39], [0.74, 12.46, 12.73], [1.49, 8.63, 12.73], [-1.11, 6.71, 13.1], [-2.22, 3.83, 13.84], [0.0, 1.92, 13.84], [2.22, 7.67, 13.84], [0.0, 5.75, 13.84], [-3.34, 6.71, 14.57], [2.96, 8.63, 14.95], [-0.74, 4.79, 14.95], [1.11, 10.54, 15.33], [0.0, 0.0, 16.06], [-2.22, 5.75, 16.06], [0.0, 3.83, 16.06], [2.22, 9.58, 16.06], [-1.11, 2.88, 16.8], [0.74, 12.46, 17.18], [1.49, 8.63, 17.18], [-1.11, 6.71, 17.55], [-2.22, 3.83, 18.29], [0.0, 1.92, 18.29], [2.22, 7.67, 18.29], [0.0, 5.75, 18.29], [-3.34, 6.71, 19.02], [2.96, 8.63, 19.4], [-0.74, 4.79, 19.4], [1.09, 10.53, 19.73], [0.02, 0.1, 20.48], [-2.25, 5.7, 20.51], [-0.01, 3.79, 20.52], [2.21, 9.6, 20.53], [-1.15, 2.9, 21.24], [0.74, 12.42, 21.61], [1.46, 8.67, 21.6], [-1.08, 6.7, 21.85], [-2.2, 3.85, 22.78], [0.24, 3.47, 24.5], [2.21, 7.69, 22.66], [0.02, 5.77, 22.68], [-3.3, 6.63, 23.39], [2.91, 8.46, 23.88], [-0.75, 4.88, 23.77], [1.58, 10.87, 24.64], [-2.14, 5.73, 24.84], [2.64, 9.7, 24.8], [0.72, 3.58, 37.61], [-1.54, 4.4, 37.24], [-0.29, 2.24, 37.2], [0.28, 1.25, 35.61], [0.66, 3.67, 35.25], [-2.54, 9.18, 34.92], [-1.06, 3.58, 33.52], [0.19, 1.41, 33.18], [0.55, 3.87, 32.83], [1.13, 2.86, 31.44], [-1.18, 3.78, 31.09], [0.08, 1.61, 30.75], [-0.24, 5.24, 29.33], [1.02, 3.06, 29.02], [-1.29, 3.98, 28.65], [-0.71, 3.0, 27.29], [-0.33, 5.43, 26.95], [0.89, 3.24, 26.59], [2.5, 9.71, 37.61], [0.24, 10.53, 37.24], [1.49, 8.38, 37.2], [2.06, 7.39, 35.61], [2.44, 9.8, 35.25], [3.69, 7.65, 34.92], [0.72, 9.71, 33.52], [1.97, 7.55, 33.18], [2.33, 10.0, 32.83], [2.91, 8.99, 31.44], [0.6, 9.92, 31.09], [1.85, 7.75, 30.75], [1.54, 11.37, 29.34], [2.81, 9.2, 29.04], [0.51, 10.1, 28.66], [1.07, 9.09, 27.19], [1.45, 11.53, 26.91], [2.76, 9.36, 26.66], [-2.84, 6.64, 37.61], [3.8, 7.46, 37.24], [0.6, 12.98, 37.2], [1.17, 11.99, 35.61], [-2.9, 6.74, 35.25], [-1.65, 4.58, 34.92], [-0.17, 14.31, 33.52], [1.08, 12.15, 33.18], [-3.01, 6.94, 32.83], [-2.43, 5.93, 31.44], [-0.29, 14.51, 31.1], [0.97, 12.35, 30.74], [-3.8, 8.28, 29.37], [-2.55, 6.13, 29.0], [4.05, 7.0, 28.69], [0.15, 13.73, 27.16], [-3.84, 8.41, 27.04], [-2.67, 6.32, 26.65], [-1.06, 12.78, 37.61], [1.13, 5.93, 37.24], [-2.07, 11.44, 37.2], [-1.5, 10.46, 35.61], [-1.12, 12.87, 35.25], [0.13, 10.71, 34.92], [1.61, 5.11, 33.52], [-1.59, 10.62, 33.18], [-1.23, 13.07, 32.83], [-0.65, 12.06, 31.44], [1.49, 5.31, 31.09], [-1.7, 10.82, 30.74], [2.43, 6.75, 29.37], [-0.77, 12.25, 28.98], [1.38, 5.49, 28.64], [1.94, 4.54, 27.15], [2.32, 6.97, 27.06], [-0.9, 12.48, 26.56], [-0.17, 8.18, 37.61], [-2.43, 9.0, 37.24], [-1.18, 6.84, 37.2], [-0.61, 5.86, 35.61], [-0.23, 8.27, 35.25], [1.02, 6.11, 34.92], [-1.95, 8.18, 33.52], [-0.7, 6.01, 33.18], [-0.34, 8.47, 32.83], [0.24, 7.46, 31.44], [-2.07, 8.39, 31.1], [-0.82, 6.21, 30.74], [-1.12, 9.82, 29.36], [0.12, 7.68, 29.04], [-2.17, 8.55, 28.68], [-1.56, 7.56, 27.14], [-1.22, 9.97, 27.0], [0.07, 7.8, 26.68]], "relaxed_positions_A": [[-0.63, 8.52, 7.82], [0.56, 11.43, 7.19], [-0.6, 10.48, 7.81], [0.88, 5.03, 8.22], [-2.89, 8.45, 8.21], [3.41, 6.77, 8.72], [-1.95, 11.6, 8.54], [0.78, 9.93, 9.17], [-2.24, 7.64, 9.43], [0.06, 13.46, 9.4], [1.16, 6.66, 10.28], [-1.46, 8.62, 10.56], [-0.73, 12.42, 10.44], [1.14, 2.89, 10.93], [0.01, 7.71, 11.6], [2.28, 5.67, 11.62], [-0.0, 11.5, 11.59], [-2.19, 9.59, 11.61], [-1.1, 10.56, 12.39], [0.74, 4.79, 12.73], [-2.96, 8.63, 12.73], [3.34, 6.71, 13.1], [2.22, 3.83, 13.84], [0.0, 9.58, 13.84], [-2.22, 7.67, 13.84], [0.0, 13.42, 13.84], [1.11, 6.71, 14.57], [-1.49, 8.63, 14.95], [-0.74, 12.46, 14.95], [1.11, 2.88, 15.33], [0.0, 7.67, 16.06], [2.22, 5.75, 16.06], [0.0, 11.5, 16.06], [-2.22, 9.58, 16.06], [-1.11, 10.54, 16.8], [0.74, 4.79, 17.18], [-2.96, 8.63, 17.18], [3.34, 6.71, 17.55], [2.22, 3.83, 18.29], [0.0, 9.58, 18.29], [-2.22, 7.67, 18.29], [0.0, 13.42, 18.29], [1.11, 6.71, 19.02], [-1.49, 8.63, 19.4], [-0.74, 12.46, 19.4], [1.09, 2.85, 19.75], [0.01, 7.73, 20.53], [2.22, 5.75, 20.54], [-0.03, 11.47, 20.53], [-2.23, 9.57, 20.54], [-1.15, 10.55, 21.24], [0.79, 4.75, 21.62], [-2.96, 8.6, 21.61], [3.38, 6.81, 21.85], [-2.24, 11.38, 22.81], [-0.27, 11.33, 24.94], [-2.23, 7.62, 22.71], [-0.04, 13.47, 22.69], [1.18, 6.68, 23.43], [-1.5, 8.41, 23.88], [-0.92, 12.63, 23.69], [-3.14, 9.82, 25.62], [2.16, 5.55, 24.91], [-1.88, 9.85, 24.41], [3.82, 8.52, 7.82], [0.56, 3.77, 7.19], [-0.6, 2.81, 7.81], [0.88, 12.7, 8.22], [1.56, 8.45, 8.21], [-1.04, 6.77, 8.72], [-1.95, 3.93, 8.54], [0.78, 2.26, 9.17], [2.21, 7.64, 9.43], [0.06, 5.79, 9.4], [-3.29, 6.66, 10.28], [2.99, 8.62, 10.56], [-0.73, 4.75, 10.44], [1.14, 10.56, 10.93], [0.01, 0.05, 11.6], [-2.17, 5.67, 11.62], [-0.0, 3.83, 11.59], [2.26, 9.59, 11.61], [-1.1, 2.89, 12.39], [0.74, 12.46, 12.73], [1.49, 8.63, 12.73], [-1.11, 6.71, 13.1], [-2.22, 3.83, 13.84], [0.0, 1.92, 13.84], [2.22, 7.67, 13.84], [0.0, 5.75, 13.84], [-3.34, 6.71, 14.57], [2.96, 8.63, 14.95], [-0.74, 4.79, 14.95], [1.11, 10.54, 15.33], [0.0, 0.0, 16.06], [-2.22, 5.75, 16.06], [0.0, 3.83, 16.06], [2.22, 9.58, 16.06], [-1.11, 2.88, 16.8], [0.74, 12.46, 17.18], [1.49, 8.63, 17.18], [-1.11, 6.71, 17.55], [-2.22, 3.83, 18.29], [0.0, 1.92, 18.29], [2.22, 7.67, 18.29], [0.0, 5.75, 18.29], [-3.34, 6.71, 19.02], [2.96, 8.63, 19.4], [-0.74, 4.79, 19.4], [1.09, 10.53, 19.75], [0.02, 0.1, 20.5], [-2.25, 5.7, 20.54], [-0.01, 3.8, 20.53], [2.21, 9.59, 20.53], [-1.15, 2.9, 21.25], [0.74, 12.42, 21.63], [1.46, 8.65, 21.61], [-1.08, 6.71, 21.9], [-2.18, 3.82, 22.81], [0.26, 3.41, 24.47], [2.22, 7.69, 22.69], [0.03, 5.79, 22.72], [-3.3, 6.63, 23.42], [2.95, 8.5, 23.85], [-0.72, 4.86, 23.81], [1.58, 10.9, 24.66], [-2.18, 5.6, 24.85], [2.68, 9.73, 24.79], [0.68, 3.63, 37.64], [-1.57, 4.45, 37.27], [-0.32, 2.29, 37.23], [0.25, 1.31, 35.64], [0.63, 3.72, 35.28], [-2.57, 9.23, 34.95], [-1.1, 3.63, 33.55], [0.16, 1.47, 33.21], [0.51, 3.92, 32.86], [1.1, 2.91, 31.47], [-1.19, 3.82, 31.13], [0.06, 1.65, 30.78], [-0.25, 5.25, 29.37], [1.01, 3.07, 29.07], [-1.3, 3.98, 28.68], [-0.71, 2.99, 27.32], [-0.34, 5.42, 27.0], [0.88, 3.24, 26.61], [2.46, 9.76, 37.64], [0.21, 10.58, 37.27], [1.46, 8.43, 37.23], [2.03, 7.44, 35.64], [2.41, 9.86, 35.28], [3.66, 7.7, 34.95], [0.68, 9.77, 33.55], [1.94, 7.6, 33.21], [2.29, 10.06, 32.86], [2.88, 9.04, 31.47], [0.58, 9.96, 31.14], [1.84, 7.78, 30.79], [1.54, 11.37, 29.38], [2.8, 9.2, 29.08], [0.51, 10.11, 28.69], [1.07, 9.08, 27.23], [1.44, 11.53, 26.96], [2.76, 9.36, 26.67], [-2.88, 6.69, 37.64], [3.77, 7.52, 37.27], [0.57, 13.03, 37.23], [1.14, 12.04, 35.64], [-2.93, 6.79, 35.28], [-1.68, 4.63, 34.95], [-0.21, 14.37, 33.55], [1.05, 12.2, 33.21], [-3.05, 6.99, 32.86], [-2.46, 5.98, 31.47], [-0.32, 14.54, 31.14], [0.94, 12.39, 30.77], [-3.8, 8.28, 29.42], [-2.56, 6.12, 29.04], [4.05, 6.99, 28.73], [0.15, 13.74, 27.16], [-3.83, 8.4, 27.1], [-2.66, 6.33, 26.64], [-1.1, 12.83, 37.64], [1.1, 5.98, 37.27], [-2.1, 11.49, 37.23], [-1.53, 10.51, 35.64], [-1.15, 12.92, 35.28], [0.1, 10.77, 34.95], [1.57, 5.17, 33.55], [-1.62, 10.67, 33.21], [-1.27, 13.12, 32.86], [-0.68, 12.11, 31.47], [1.46, 5.34, 31.13], [-1.72, 10.85, 30.78], [2.43, 6.75, 29.41], [-0.77, 12.25, 29.03], [1.38, 5.5, 28.67], [1.94, 4.54, 27.17], [2.32, 6.97, 27.11], [-0.91, 12.49, 26.57], [-0.21, 8.23, 37.64], [-2.46, 9.05, 37.27], [-1.21, 6.89, 37.23], [-0.64, 5.91, 35.64], [-0.26, 8.32, 35.28], [0.99, 6.17, 34.95], [-1.99, 8.23, 33.55], [-0.73, 6.07, 33.21], [-0.38, 8.52, 32.86], [0.21, 7.51, 31.47], [-2.09, 8.42, 31.13], [-0.84, 6.25, 30.77], [-1.13, 9.83, 29.4], [0.12, 7.68, 29.09], [-2.17, 8.55, 28.71], [-1.56, 7.55, 27.16], [-1.21, 9.94, 27.05], [0.06, 7.82, 26.71]], "largest_force_eV_per_A": 0.068}, "notes_on_the_results": {"known_limit": "Against measurements of liquid metals on crystals with a gap, this method's works of separation did worse than predicting no change. They are those of ideal, clean faces, and can be many times the measured ones, above all on diamond, SiC and nitrides. Our DFT code often warns that a k-mesh, which is shifted off Γ, lacks the crystal's symmetry. For 107 bulk crystals with that warning, the HSE06 gaps were within 0.1 eV of VASP's. Its effect on the slabs is untested. ", "warnings": ["Alone, the slab of CuPN₂ has states deep in its gap, as a face that isn't fully reconstructed does. Its bare levels, the dipole and the work may therefore be far from a real surface's, and so may the line-up where the crystals hardly bond.", "The Fermi level has reached r²SCAN's own valence band, whose carriers hold it back, so the barriers are less sure. The edges are read just behind the relaxed atoms.", "The joined cell has rearranged, moving an atom of Cu in CuPN₂ by 2.8 Å, and another search could end elsewhere.", "Alone, the slab of CuPN₂ has rearranged, moving an atom of Cu by 2.5 Å, much as in the joined cell. Its bare levels are that slab's, and the work is measured against it."]}, "run_times": ["structure search with the learned potential PET-MAD and D3 (218 atoms): 724 s on 16 vCPUs (AMD EPYC).", "r²SCAN+rVV10 potentials and edges of a bulk crystal in our DFT code (8 atoms): 6 s on 16 vCPUs (AMD EPYC).", "HSE06 band edges of a bulk crystal in our DFT code (8 atoms): 8 s on 16 vCPUs (AMD EPYC).", "r²SCAN+rVV10 relaxation of a slab in our DFT code, 3 runs (90 to 218 atoms): 65 to 526 s each on 16 vCPUs (Intel Xeon).", "r²SCAN+rVV10 single point of a slab in our DFT code, 3 runs (90 to 218 atoms): 82 to 507 s each on 16 vCPUs (Intel Xeon)."]}